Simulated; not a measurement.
{"formula": "FrK2H3", "space_group": "P-3m1", "property": "effective masses", "method": {"name": "r²SCAN+rVV10 without spin–orbit coupling or phonons, as the bare bands' conductivity masses, averaged over each edge's carriers at 300 K", "program": "The DFT code and BoltzTraP2 26.3.1", "known_error": "In our tests against HSE06 with spin–orbit coupling, r²SCAN's mean masses were 8% off for the electrons of 12 semiconductors and 13% off for the holes of nine, which were mostly too light."}, "notes": ["A carrier's mass is the harmonic mean over directions.", "The distance to the next band is the least at one k-point, among the states within 0.1 eV of the edge.", "Spin–orbit coupling on its heavy atoms can change the masses markedly.", "The remaining notes are on the crystal's structure and ground state.", "Nearly all the compounds of Fr from which the hull is built are copies of like elements' compounds, so a missing competing phase is likelier than usual.", "The gap in r²SCAN+rVV10 is typically 20 to 30% too narrow, by our tests."], "caution": "Some of these results are doubtful; see the notes after them.", "structure": {"cell": {"a": 4.143, "c": 10.304}, "sites": [["Fr", "1a", 0, 0, 0], ["K", "2d", "1/3", "2/3", 0.3472], ["H", "1b", 0, 0, 0.5], ["H", "2d", "1/3", "2/3", 0.8031]], "relaxed_in": "r²SCAN+rVV10", "starting_structure": "a guess, made by putting other elements into another crystal's structure, with its cell estimated from like compounds, by learned potentials and a fit to DFT's volumes"}, "values": {"electron_mass_mₑ": 0.53, "electron_masses_by_direction_mₑ": {"in the ab plane": 0.41, "along c": 1.2}, "electron_density_of_states_mass_mₑ": 1.3, "effective_density_of_conduction_states_at_300_K_per_cm3": 3.7e+19, "conduction_bottom_at": "L", "distance_to_the_next_conduction_band_eV": 1.33, "hole_mass_mₑ": 0.87, "hole_masses_by_direction_mₑ": {"in the ab plane": 1.6, "along c": 0.45}, "hole_density_of_states_mass_mₑ": 1.0, "effective_density_of_valence_states_at_300_K_per_cm3": 2.6e+19, "valence_top_at": "A", "distance_to_the_next_valence_band_eV": 1.31}, "ground_state": {"method": "r²SCAN+rVV10", "program": "dft", "energy_above_hull_meV_per_atom": 19, "magnetic_order": "none"}, "notes_on_the_results": {"notes": ["HSE06 puts the conduction bottom at A, so the electrons' masses may differ from these."]}, "run_times": {"this_property": ["r²SCAN+rVV10 single point with band energies (6 atoms, 72 k-points, bands at 50 k-points): 7 s on 4 vCPUs (Intel Xeon).", "r²SCAN+rVV10 single point with band energies, 4 runs (6 atoms, 72 k-points): from 8 s (bands at 185 k-points) to 13 s (bands at 320 k-points) on 16 vCPUs (Intel Xeon), summing to 40 s.", "BoltzTraP2, band interpolation and Boltzmann transport (6 atoms, 3 bands, 461 irreducible k-points): 5 s on 4 vCPUs (Intel Xeon).", "Together these used 11 vCPU-minutes."]}}